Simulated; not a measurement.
{"material": "Pnma TiSi(001) on I4/mcm RbN₃(100)", "family": "metals on semiconductors and insulators", "design": {"substrate": "RbN3", "film": "TiSi", "fit": 1}, "method": "One abrupt interface between two stoichiometric slabs in vacuum, at 0 K, with the film strained to the substrate. Indices are on the axes of each space group's standard setting. Each crystal was relaxed beforehand in r²SCAN+rVV10 in VASP. The learned potential PET-MAD ranked its faces and endings, and with D3 chose the arrangement, and but for magnetic metals and some other magnets set the film's thinning and inner displacements and each slab's far face, which DFT holds as they are. r²SCAN+rVV10 in our DFT code (PAW, 480 eV, dipole correction) relaxed up to 6 Å on each side of the interface, and the same atoms of each slab alone, for up to three pairs of endings. The values are those of the pair with the highest work of separation less the cost of its two cuts, which is the potential's less what the bare slabs gain in DFT. Band edges are those of the unstrained bulk crystals in HSE06, plus any spin–orbit shift from r²SCAN in VASP, lined up by the atoms' potentials in each slab's middle, and followed to the interface along any field there.", "check_against_measurements": {"summary": "The barriers were compared with published measurements on 249 pairs, whatever face was measured and with a pair's two barriers related by its measured gap, and were 0.45 eV off for electrons and 0.53 for holes (root mean square), with the largest misses on wide gaps. Their differences between two substrates under one metal beat predicting none, though for electrons only narrowly without the gaps of over 5 eV, but those between two metals on one substrate didn't: they were 0.44 eV off against 0.38, though 70% of those measured at 0.2 eV or more had the right sign. The works were compared with those of 62 pairs, mostly from liquid drops on ceramics or glass and then raised by 28% (the median by which the solid metals' calculated surface energies exceed their liquids' measured surface tensions), and were 0.76 J/m² too high on average, most of all on nitrides, SiC and diamond, and their differences were worse than predicting none (1.04 against 0.54 J/m²). The dipole is unchecked. Where two metals' barriers were calculated to differ by 0.65 eV or more, the measured difference was typically a third of that, so a ranking of metals is the calculation's, and may not hold in real contacts. The 25 electron barriers that were calculated at 0.6 eV or less, with 1.5 eV or more for holes, were 0.5 eV too low on average. About a fifth of the library was added after this comparison: most of its magnets, ordered alloys and semimetals, every crystal of over 24 atoms, and those with Pr, Nd or a noble gas. Eleven electron barriers with those metals, seven of them Cr's, were then 0.77 eV off, or 0.43 without Cr on BN, which was 2.2 eV too low. Three more were stopped unfinished.", "properties": {"electron barrier": {"bar": "missed, with an error in a change of substrate of 0.63 eV, against a bar of 0.40 and 1.31 for predicting no change", "least_change_taken_as_resolved": "0.65 eV"}, "hole barrier": {"bar": "missed, with an error in a change of substrate of 0.80 eV, against a bar of 0.40 and 1.71 for predicting no change", "least_change_taken_as_resolved": "0.8 eV"}}, "failed": {"a barrier's change between two metals on one substrate": "an error of 0.44 eV, against a bar of 0.40 and 0.38 for predicting no change", "work of separation": "an error in a change of 1.04 J/m², against a bar of 0.45 and 0.54 for predicting no change"}}, "known_limit": "Against measurements of liquid metals on crystals with a gap, this method's works of separation did worse than predicting no change. They are those of ideal, clean faces, and can be many times the measured ones, above all on diamond, SiC and nitrides.", "warnings": ["Nothing tests how far the two crystals would react in time, or whether this interface could be grown. Other faces, endings or oxygen contents can give very different values."], "caution": "Some of these results are doubtful; see the notes after them.", "substrate": {"formula": "RbN3", "space_group": "I4/mcm", "lattice_lengths_A": [6.255, 6.255, 7.357], "face": "(100)", "cells_in_the_ending": 1, "outer_planes_before_relaxing": "N₂, Rb₂N₂ at 0.8 Å, N₂ at 1.7 Å", "on_the_relaxed_bare_face": "each element's outermost atom lies at a depth of 0.0 Å for N and 0.8 Å for Rb", "hse06_gap_eV": 5.56, "r2scan_rvv10_gap_without_spin_orbit_coupling_eV": 4.67, "spin_orbit_coupling_included": true, "bare_ionisation_energy_eV": 6.04, "bare_electron_affinity_eV": 0.49}, "film": {"formula": "TiSi", "space_group": "Pnma", "lattice_lengths_A": [6.5, 3.627, 4.988], "face": "(001)", "cells_in_the_ending": 1, "outer_planes_before_relaxing": "TiSi, TiSi at 1.2 Å, TiSi at 2.5 Å", "on_the_relaxed_bare_face": "each element's outermost atom lies at a depth of 0.0 Å for Si and 0.1 Å for Ti", "note": "The lattice lengths are the unstrained crystal's, and the bare levels the strained film's.", "bare_work_function_eV": 3.96}, "fit": "2 cells of TiSi(001) on 1 of RbN₃(100), with [100] along [010], in 46.0 Å² and 88 atoms; the film is strained by +1.4% and −3.8% in the plane and +0.5% along its normal", "values": {"electron_barrier_eV": 2.11, "hole_barrier_eV": 3.45, "work_of_separation_J_per_m2": 1.01, "shortest_distance_across_A": 2.12, "interface_dipole_eV": 1.37}, "standard_errors": {}, "definitions": {"electron_barrier_eV": "The substrate's conduction edge less the Fermi level.", "hole_barrier_eV": "The Fermi level less the substrate's valence edge.", "work_of_separation_J_per_m2": "The energy to part the interface into two relaxed slabs, with the film still strained.", "shortest_distance_across_A": "The shortest distance between an atom of the substrate and one of the film.", "interface_dipole_eV": "How far joining raises the film's levels against the substrate's, from where a common vacuum level puts them."}, "search": ["the learned potential PET-MAD, with D3's dispersion, relaxed 32 placings, and has a work of separation of 1.34 J/m² for this one", "RbN₃ ends, before relaxing and in one cell of its face, in N₂, Rb₂N₂ at 0.8 Å, N₂ at 1.7 Å", "TiSi ends, before relaxing and in one cell of its face, in TiSi, TiSi at 1.2 Å, TiSi at 2.5 Å"], "other_endings": [], "bonding": "shortest distance across 2.12 Å (Ti–N, the film's atom first); contacts within 1.17 times their covalent radii and 0.7 Å of both atoms' shortest: Ti–N 4.3 per nm² at 2.12–2.16 Å, Si–Rb 4.3 per nm² at 3.45 Å", "structure": {"cell_A": [[6.255, 0.0, 0.0], [0.0, 7.357, 0.0], [0.0, 0.0, 44.8]], "symbols": "N N Rb Rb N N N N N N Rb Rb N N N N N N Rb Rb N N N N N N Rb Rb N N N N N N Rb Rb N N N N N N Rb Rb N N N N Ti Si Si Ti Ti Si Si Ti Ti Si Si Ti Ti Si Si Ti Ti Si Si Ti Ti Si Si Ti Ti Si Si Ti Ti Si Si Ti Ti Si Si Ti Ti Si Si Ti", "substrate_atoms": 48, "positions_from_the_learned_potential_A": [[0.95, 7.33, 7.15], [5.3, 3.66, 7.16], [3.14, 5.51, 7.89], [3.12, 1.83, 7.88], [0.04, 7.35, 7.88], [6.22, 3.66, 7.88], [5.37, 0.0, 8.62], [0.9, 3.67, 8.61], [3.94, 3.67, 10.17], [2.31, 7.34, 10.17], [0.0, 1.84, 10.96], [6.25, 5.51, 10.96], [3.12, 3.67, 11.0], [3.14, 7.35, 11.01], [2.29, 3.68, 11.84], [3.96, 0.0, 11.84], [0.84, 0.0, 13.3], [5.42, 3.68, 13.3], [3.13, 5.52, 14.13], [3.13, 1.84, 14.13], [0.0, 0.0, 14.13], [0.0, 3.68, 14.13], [5.42, 7.36, 14.97], [0.84, 3.68, 14.97], [3.96, 3.68, 16.42], [2.29, 0.0, 16.42], [0.0, 1.84, 17.26], [0.0, 5.52, 17.26], [3.13, 3.68, 17.26], [3.13, 0.0, 17.26], [2.29, 3.68, 18.1], [3.96, 0.0, 18.1], [0.86, 7.35, 19.64], [5.36, 3.68, 19.59], [3.15, 5.53, 20.34], [3.15, 1.83, 20.32], [0.13, 0.03, 20.55], [6.13, 3.7, 20.47], [5.65, 0.06, 21.48], [0.65, 3.73, 21.36], [3.26, 3.6, 22.75], [2.87, 7.34, 22.88], [0.64, 1.88, 23.71], [0.61, 5.57, 23.72], [3.99, 3.66, 23.65], [3.72, 0.02, 23.68], [4.75, 3.73, 24.56], [4.58, 0.07, 24.49], [1.14, 0.07, 37.56], [5.74, 1.91, 37.65], [2.7, 1.91, 36.7], [4.46, 0.07, 36.48], [0.36, 1.91, 35.18], [2.13, 0.07, 35.15], [5.24, 0.07, 34.05], [3.48, 1.91, 34.01], [1.31, 0.07, 32.71], [5.8, 1.91, 32.65], [2.67, 1.91, 31.57], [4.44, 0.07, 31.5], [0.35, 1.9, 30.2], [2.11, 0.07, 30.17], [5.25, 0.07, 29.05], [3.5, 1.91, 29.06], [1.35, 0.06, 27.75], [5.83, 1.9, 27.56], [2.61, 1.91, 26.61], [4.3, 0.07, 26.56], [1.14, 3.75, 37.56], [5.74, 5.59, 37.65], [2.7, 5.59, 36.7], [4.46, 3.75, 36.48], [0.36, 5.58, 35.18], [2.13, 3.75, 35.15], [5.24, 3.75, 34.05], [3.48, 5.59, 34.01], [1.31, 3.75, 32.71], [5.8, 5.58, 32.65], [2.67, 5.58, 31.57], [4.44, 3.74, 31.5], [0.35, 5.59, 30.2], [2.11, 3.75, 30.17], [5.26, 3.75, 29.06], [3.49, 5.58, 29.06], [1.34, 3.75, 27.75], [5.83, 5.59, 27.56], [2.62, 5.58, 26.6], [4.32, 3.74, 26.58]], "relaxed_positions_A": [[0.95, 7.33, 7.15], [5.3, 3.66, 7.16], [3.14, 5.51, 7.89], [3.12, 1.83, 7.88], [0.04, 7.35, 7.88], [6.22, 3.66, 7.88], [5.37, 0.0, 8.62], [0.9, 3.67, 8.61], [3.94, 3.67, 10.17], [2.31, 7.34, 10.17], [0.0, 1.84, 10.96], [6.25, 5.51, 10.96], [3.12, 3.67, 11.0], [3.14, 7.35, 11.01], [2.29, 3.68, 11.84], [3.96, 0.0, 11.84], [0.84, 0.0, 13.3], [5.42, 3.68, 13.3], [3.13, 5.52, 14.13], [3.13, 1.84, 14.13], [0.0, 0.0, 14.13], [0.0, 3.68, 14.13], [5.42, 7.36, 14.97], [0.84, 3.68, 14.97], [3.96, 3.68, 16.42], [2.29, 0.0, 16.42], [0.0, 1.84, 17.26], [0.0, 5.52, 17.26], [3.13, 3.68, 17.26], [3.13, 0.0, 17.26], [2.29, 3.68, 18.1], [3.96, 0.0, 18.1], [0.9, 7.35, 19.54], [5.34, 3.68, 19.51], [3.14, 5.53, 20.4], [3.14, 1.83, 20.39], [0.14, 0.01, 20.45], [6.1, 3.7, 20.4], [5.64, 0.03, 21.35], [0.62, 3.72, 21.29], [3.29, 3.66, 22.69], [2.86, 7.37, 22.81], [0.64, 1.87, 23.74], [0.62, 5.58, 23.75], [4.03, 3.69, 23.59], [3.72, 0.04, 23.6], [4.78, 3.73, 24.5], [4.59, 0.06, 24.39], [1.15, 0.07, 37.58], [5.74, 1.91, 37.68], [2.71, 1.91, 36.72], [4.47, 0.07, 36.5], [0.37, 1.9, 35.2], [2.14, 0.07, 35.18], [5.25, 0.06, 34.08], [3.49, 1.9, 34.04], [1.32, 0.07, 32.74], [5.81, 1.9, 32.68], [2.68, 1.9, 31.6], [4.46, 0.06, 31.51], [0.34, 1.9, 30.19], [2.12, 0.06, 30.19], [5.25, 0.06, 29.03], [3.48, 1.9, 29.04], [1.36, 0.06, 27.79], [5.8, 1.9, 27.49], [2.6, 1.91, 26.59], [4.27, 0.06, 26.53], [1.15, 3.75, 37.58], [5.74, 5.59, 37.68], [2.71, 5.59, 36.72], [4.47, 3.74, 36.5], [0.37, 5.58, 35.2], [2.14, 3.74, 35.18], [5.25, 3.74, 34.08], [3.49, 5.58, 34.04], [1.32, 3.75, 32.74], [5.81, 5.58, 32.68], [2.68, 5.58, 31.6], [4.46, 3.74, 31.51], [0.34, 5.58, 30.19], [2.11, 3.74, 30.19], [5.25, 3.74, 29.04], [3.48, 5.58, 29.04], [1.36, 3.74, 27.79], [5.8, 5.59, 27.49], [2.6, 5.58, 26.58], [4.28, 3.74, 26.56]], "largest_force_eV_per_A": 0.046}, "notes_on_the_results": {"warnings": ["The joined cell has rearranged, moving an atom of N in RbN₃ by 2.5 Å, and another search could end elsewhere."]}, "run_times": ["structure search with the learned potential PET-MAD and D3 (88 atoms): 203 s on 16 vCPUs (Intel Xeon).", "r²SCAN+rVV10 potentials and edges of a bulk crystal in our DFT code (8 atoms): 7 s on 16 vCPUs (AMD EPYC).", "HSE06 band edges of a bulk crystal in our DFT code (8 atoms): 7 s on 16 vCPUs (AMD EPYC).", "r²SCAN+rVV10 relaxation of a slab in our DFT code, 3 runs (40 to 88 atoms): 41 to 284 s each on 16 vCPUs (AMD EPYC, Intel Xeon).", "r²SCAN+rVV10 single point of a slab in our DFT code, 3 runs (40 to 88 atoms): 22 to 171 s each on 16 vCPUs (AMD EPYC, Intel Xeon)."]}